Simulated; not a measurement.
{"formula": "Al3B28", "space_group": "P1", "property": "Bader charges", "method": {"name": "r²SCAN, with Bader's analysis of the density", "program": "our DFT code", "known_error": "In our tests on over 100 crystals, our DFT code's and VASP's mean charges of an element differed by 0.01 e in the median, and by about 0.3 e at most, in perchlorates, where our DFT code's match a calculation with all the electrons."}, "notes": ["Sites are numbered by element in the order of the structure's list, and are given only where an element's atoms differ by 0.05 e or more.", "A Bader charge is not an oxidation state: in a salt it's usually smaller, and in an alloy it also counts how the atoms share the space.", "Our own script averages the atoms' charges, and gives any maximum of the density on a bond between two like atoms of a non-metal or metalloid to those atoms.", "Electrons between the atoms, as in an electride, count as an atom's unless the density has a maximum there."], "caution": "The crystal's structure or ground state is in some doubt; see the notes after the results.", "structure": {"cell": {"a": 7.144, "b": 7.175, "c": 10.948, "alpha": 102.39, "beta": 101.41, "gamma": 111.56}, "sites": [["Al", "1a", 0, 0, 0], ["Al", "1a", 0.0071, 0.2668, 0.2661], ["Al", "1a", 0.0446, 0.5649, 0.5247], ["Al", "1a", 0.3781, 0.325, 0.9504], ["Al", "1a", 0.417, 0.7403, 0.3386], ["Al", "1a", 0.6714, 0.3704, 0.6961], ["B", "1a", -0.0078, 0.4765, 0.6863], ["B", "1a", -0.0103, 0.7412, 0.096], ["B", "1a", -0.0096, 0.9741, 0.1846], ["B", "1a", -0.0004, 0.4998, 0.8486], ["B", "1a", 0.0557, 0.3247, 0.9269], ["B", "1a", 0.0547, 0.5702, 0.1744], ["B", "1a", 0.0592, 0.8248, 0.4281], ["B", "1a", 0.0616, 0.0885, 0.8358], ["B", "1a", 0.0614, 0.0725, 0.6764], ["B", "1a", 0.0614, 0.5906, 0.3375], ["B", "1a", 0.1122, 0.2454, 0.4693], ["B", "1a", 0.1159, 0.7522, 0.9663], ["B", "1a", 0.2176, 0.9757, 0.5956], ["B", "1a", 0.2203, 0.4814, 0.0953], ["B", "1a", 0.2537, -0.0097, 0.9329], ["B", "1a", 0.252, 0.0834, 0.4635], ["B", "1a", 0.2551, 0.2412, 0.6203], ["B", "1a", 0.252, 0.746, 0.1226], ["B", "1a", 0.2575, 0.5909, 0.9667], ["B", "1a", 0.2585, 0.4932, 0.4356], ["B", "1a", 0.2636, 0.1523, 0.218], ["B", "1a", 0.2638, 0.6538, 0.7227], ["B", "1a", 0.3833, 0.8927, 0.6786], ["B", "1a", 0.3885, 0.3955, 0.1797], ["B", "1a", 0.3975, 0.9034, 0.8453], ["B", "1a", 0.4003, 0.3964, 0.3464], ["B", "1a", 0.3984, 0.1505, 0.0989], ["B", "1a", 0.402, 0.6559, 0.5993], ["B", "1a", 0.4213, 0.1634, 0.3721], ["B", "1a", 0.4244, 0.5108, 0.714], ["B", "1a", 0.422, 0.0076, 0.216], ["B", "1a", 0.4272, 0.6642, 0.8719], ["B", "1a", 0.6242, 0.0561, 0.806], ["B", "1a", 0.6274, 0.5558, 0.3089], ["B", "1a", 0.6245, 0.903, 0.6497], ["B", "1a", 0.6266, 0.3989, 0.1521], ["B", "1a", 0.6472, 0.9134, 0.925], ["B", "1a", 0.6472, 0.1607, 0.177], ["B", "1a", 0.6499, 0.4083, 0.4269], ["B", "1a", 0.6539, 0.6726, 0.676], ["B", "1a", 0.6601, 0.1678, 0.345], ["B", "1a", 0.6672, 0.6762, 0.8433], ["B", "1a", 0.7829, 0.4103, 0.3057], ["B", "1a", 0.7868, 0.9178, 0.8015], ["B", "1a", 0.7922, 0.0753, 0.0857], ["B", "1a", 0.7917, 0.4759, 0.0545], ["B", "1a", 0.7957, 0.8213, 0.4027], ["B", "1a", 0.7947, 0.5767, 0.5876], ["B", "1a", 0.7968, 0.98, 0.5596], ["B", "1a", 0.7974, 0.3219, 0.8995], ["B", "1a", 0.8275, 0.0852, 0.4279], ["B", "1a", 0.8342, 0.5901, 0.9268], ["B", "1a", 0.9345, 0.8186, 0.5573], ["B", "1a", 0.9379, 0.3167, 0.0556], ["B", "1a", 0.9858, -0.0107, 0.346], ["B", "1a", 0.9874, 0.2407, 0.5953]], "relaxed_in": "r²SCAN", "starting_structure": "a guess, made by putting other elements into another crystal's structure, and relaxing or resizing it with learned potentials"}, "values": {"mean_charges_e": {"Al": 2.27, "B": -0.24}, "charges_of_unlike_sites_e": {"Al1": 2.44, "Al2": 2.44, "Al3": 2.45, "Al4": 2.17, "Al5": 1.95, "Al6": 2.16, "B1": -0.62, "B2": -0.11, "B3": -0.63, "B4": -0.12, "B5": -0.36, "B6": -0.12, "B7": -0.15, "B8": -0.6, "B9": 0.08, "B10": -0.89, "B11": -0.49, "B12": -0.23, "B13": -0.01, "B14": -0.24, "B15": -0.55, "B16": 0.0, "B17": -0.13, "B18": -0.22, "B19": -0.24, "B20": -0.98, "B21": -0.39, "B22": -0.27, "B23": -0.03, "B24": -0.24, "B25": 0.1, "B26": -0.19, "B27": -0.33, "B28": -0.18, "B29": -0.01, "B30": -0.34, "B31": -0.12, "B32": -0.06, "B33": -0.11, "B34": -0.23, "B35": 0.01, "B36": -0.23, "B37": -0.13, "B38": -0.09, "B39": -0.07, "B40": -0.14, "B41": -0.05, "B42": -0.19, "B43": -0.46, "B44": -0.28, "B45": -0.63, "B46": -0.13, "B47": -0.21, "B48": -0.65, "B49": 0.0, "B50": -0.31, "B51": -0.06, "B52": -0.18, "B53": -0.29, "B54": -0.36, "B55": -0.09, "B56": -0.08}, "mean_basin_volumes_Å3": {"Al": 5.4, "B": 8.1}}, "ground_state": {"method": "r²SCAN", "program": "our DFT code", "energy_above_hull_meV_per_atom": 0, "magnetic_order": "none"}, "notes_on_the_results": {"notes": ["The remaining notes are on the crystal's structure and ground state.", "The crystal's relaxation moved far from the starting structure.", "The ground state's bands, in r²SCAN, touch or overlap only slightly, and that functional can close a real gap."]}, "run_times": {"this_property": ["Our DFT code, r²SCAN single point with Bader charges (62 atoms, 192 k-points): 56 s on 16 vCPUs (AMD EPYC)."]}}